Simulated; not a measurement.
{"formula": "CsLa3CCl6", "space_group": "C2/m", "property": "Bader charges", "method": {"name": "r²SCAN+rVV10, with Bader's analysis of the density", "program": "our DFT code", "known_error": "In our tests on over 100 crystals, our DFT code's and VASP's mean charges of an element differed by 0.01 e in the median, and by about 0.3 e at most, in perchlorates, where our DFT code's match a calculation with all the electrons."}, "notes": ["Sites are numbered by element in the order of the structure's list, and are given only where an element's atoms differ by 0.05 e or more.", "A Bader charge is not an oxidation state: in a salt it's usually smaller, and in an alloy it also counts how the atoms share the space.", "Our own script averages the atoms' charges, and gives any maximum of the density on a bond between two like atoms of a non-metal or metalloid to those atoms."], "caution": "The crystal's structure or ground state is in some doubt; see the notes after the results.", "structure": {"cell": {"a": 8.663, "b": 17.023, "c": 8.808, "beta": 91.96}, "sites": [["Cs", "4g", 0, 0.1588, 0], ["La", "4h", 0, 0.3203, 0.5], ["La", "4i", 0.2236, 0, 0.5808], ["La", "4i", 0.4123, 0, 0.2236], ["C", "4h", 0, 0.4581, 0.5], ["Cl", "4i", 0.0888, 0, 0.277], ["Cl", "4i", 0.2837, 0, 0.9028], ["Cl", "8j", 0.1112, 0.3331, 0.8164], ["Cl", "8j", 0.184, 0.1677, 0.6054]], "relaxed_in": "r²SCAN+rVV10", "starting_structure": "a guess, made by putting other elements into another crystal's structure, and relaxing or resizing it with learned potentials"}, "values": {"mean_charges_e": {"Cs": 0.89, "La": 1.76, "C": -1.42, "Cl": -0.79}, "charges_of_unlike_sites_e": {"La1": 1.91, "La2": 1.66, "La3": 1.7}, "mean_basin_volumes_Å3": {"Cs": 39.9, "La": 22.1, "C": 15.0, "Cl": 33.0}}, "ground_state": {"method": "r²SCAN+rVV10", "program": "our DFT code", "energy_above_hull_meV_per_atom": 0, "magnetic_order": "none"}, "notes_on_the_results": {"notes": ["The remaining notes are on the crystal's structure and ground state.", "The crystal's relaxation began in space group P-1 with 22 atoms in the primitive cell, and ended within 0.03 Å of the higher symmetry of space group C2/m.", "In r²SCAN+rVV10, a gap as narrow as this crystal's is often half the real one, or less."]}, "run_times": {"this_property": ["Our DFT code, r²SCAN+rVV10 single point with Bader charges (22 atoms, 72 k-points): 36 s on 16 vCPUs (Intel Xeon)."]}}